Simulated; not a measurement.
{"material": "Pm-3m HfRu(100) on C2/m Al₂O₃(100)", "family": "metals on semiconductors and insulators", "design": {"substrate": "Al2O3 C2/m", "film": "HfRu", "fit": 1}, "method": "One abrupt interface between two stoichiometric slabs in vacuum, at 0 K, with the film strained to the substrate. Indices are on the axes of each space group's standard setting. Each crystal was relaxed beforehand in r²SCAN+rVV10 in VASP. The learned potential PET-MAD ranked its faces and endings, and with D3 chose the arrangement, and but for magnetic metals and some other magnets set the film's thinning and inner displacements and each slab's far face, which DFT holds as they are. r²SCAN+rVV10 in our DFT code (PAW, 480 eV, dipole correction) relaxed up to 6 Å on each side of the interface, and the same atoms of each slab alone, for up to three pairs of endings. The values are those of the pair with the highest work of separation less the cost of its two cuts, which is the potential's less what the bare slabs gain in DFT. Band edges are those of the unstrained bulk crystals in HSE06, plus any spin–orbit shift from r²SCAN in VASP, lined up by the atoms' potentials in each slab's middle, and followed to the interface along any field there.", "check_against_measurements": {"summary": "The barriers were compared with published measurements on 249 pairs, whatever face was measured and with a pair's two barriers related by its measured gap, and were 0.45 eV off for electrons and 0.53 for holes (root mean square), with the largest misses on wide gaps. Their differences between two substrates under one metal beat predicting none, though for electrons only narrowly without the gaps of over 5 eV, but those between two metals on one substrate didn't: they were 0.44 eV off against 0.38, though 70% of those measured at 0.2 eV or more had the right sign. The works were compared with those of 62 pairs, mostly from liquid drops on ceramics or glass and then raised by 28% (the median by which the solid metals' calculated surface energies exceed their liquids' measured surface tensions), and were 0.76 J/m² too high on average, most of all on nitrides, SiC and diamond, and their differences were worse than predicting none (1.04 against 0.54 J/m²). The dipole is unchecked. Where two metals' barriers were calculated to differ by 0.65 eV or more, the measured difference was typically a third of that, so a ranking of metals is the calculation's, and may not hold in real contacts. The 25 electron barriers that were calculated at 0.6 eV or less, with 1.5 eV or more for holes, were 0.5 eV too low on average. About a fifth of the library was added after this comparison: most of its magnets, ordered alloys and semimetals, every crystal of over 24 atoms, and those with Pr, Nd or a noble gas. Eleven electron barriers with those metals, seven of them Cr's, were then 0.77 eV off, or 0.43 without Cr on BN, which was 2.2 eV too low. Three more were stopped unfinished.", "properties": {"electron barrier": {"bar": "missed, with an error in a change of substrate of 0.63 eV, against a bar of 0.40 and 1.31 for predicting no change", "least_change_taken_as_resolved": "0.65 eV"}, "hole barrier": {"bar": "missed, with an error in a change of substrate of 0.80 eV, against a bar of 0.40 and 1.71 for predicting no change", "least_change_taken_as_resolved": "0.8 eV"}}, "failed": {"a barrier's change between two metals on one substrate": "an error of 0.44 eV, against a bar of 0.40 and 0.38 for predicting no change", "work of separation": "an error in a change of 1.04 J/m², against a bar of 0.45 and 0.54 for predicting no change"}}, "warnings": ["Nothing tests how far the two crystals would react in time, or whether this interface could be grown. Other faces, endings or oxygen contents can give very different values."], "caution": "Some of these results are doubtful; see the notes after them.", "substrate": {"formula": "Al2O3", "space_group": "C2/m", "lattice_lengths_A": [11.754, 2.903, 5.61], "face": "(100)", "cells_in_the_ending": 1, "outer_planes_before_relaxing": "AlO₂, Al at 0.9 Å, O₂ at 2.0 Å", "on_the_relaxed_bare_face": "each element's outermost atom lies at a depth of 0.0 Å for O and 0.3 Å for Al", "hse06_gap_eV": 6.64, "r2scan_rvv10_gap_without_spin_orbit_coupling_eV": 5.57, "spin_orbit_coupling_included": false, "bare_ionisation_energy_eV": 7.94, "bare_electron_affinity_eV": 1.3}, "film": {"formula": "HfRu", "space_group": "Pm-3m", "lattice_lengths_A": [3.219, 3.219, 3.219], "face": "(100)", "cells_in_the_ending": 1, "outer_planes_before_relaxing": "Hf, Ru at 1.6 Å", "on_the_relaxed_bare_face": "each element's outermost atom lies at a depth of 0.0 Å for Hf and 1.5 Å for Ru", "note": "The lattice lengths are the unstrained crystal's, and the bare levels the strained film's.", "bare_work_function_eV": 4.46}, "fit": "8 cells of HfRu(100) on 5 of Al₂O₃(100), with [010] along [011], in 81.4 Å² and 264 atoms; the film is strained by +0.8% and −2.6% in the plane and +0.7% along its normal", "values": {"electron_barrier_eV": 1.3, "hole_barrier_eV": 5.34, "work_of_separation_J_per_m2": 1.25, "shortest_distance_across_A": 2.34, "interface_dipole_eV": 1.86}, "standard_errors": {}, "definitions": {"electron_barrier_eV": "The substrate's conduction edge less the Fermi level.", "hole_barrier_eV": "The Fermi level less the substrate's valence edge.", "work_of_separation_J_per_m2": "The energy to part the interface into two relaxed slabs, with the film still strained.", "shortest_distance_across_A": "The shortest distance between an atom of the substrate and one of the film.", "interface_dipole_eV": "How far joining raises the film's levels against the substrate's, from where a common vacuum level puts them."}, "search": ["the learned potential PET-MAD, with D3's dispersion, relaxed 32 placings of 2 pairs of endings, and has a work of separation of 1.44 J/m² for this one", "Al₂O₃ ends, before relaxing and in one cell of its face, in AlO₂, Al at 0.9 Å, O₂ at 2.0 Å", "HfRu ends, before relaxing and in one cell of its face, in Hf, Ru at 1.6 Å"], "other_endings": ["in the same DFT with HfRu ending in Ru, Hf at 1.6 Å, which ranks 0.42 J/m² behind: electron barrier 2.34 eV, hole barrier 4.29 eV, dipole +0.31 eV and work of separation 1.24 J/m², with a bare work function of 3.95 eV for HfRu and Ru–O nearest across (its joined cell's furthest atom, of Ru, moved 0.27 Å)"], "bonding": "shortest distance across 2.34 Å (Hf–O, the film's atom first); contacts within 1.17 times their covalent radii and 0.7 Å of both atoms' shortest: Hf–O 9.8 per nm² at 2.34–2.42 Å, Hf–Al 9.8 per nm² at 2.81–3.00 Å", "structure": {"cell_A": [[2.903, 5.61, 0.0], [-11.611, 5.61, 0.0], [0.0, 0.0, 48.0]], "symbols": "O O Al Al O O Al Al O O O O Al Al O O Al Al O O O O Al Al O O Al Al O O O O Al Al O O Al Al O O O O Al Al O O Al Al O O O O Al Al O O Al Al O O O O Al Al O O Al Al O O O O Al Al O O Al Al O O O O Al Al O O Al Al O O O O Al Al O O Al Al O O O O Al Al O O Al Al O O O O Al Al O O Al Al O O O O Al Al O O Al Al O O O O Al Al O O Al Al O O O O Al Al O O Al Al O O O O Al Al O O Al Al O O O O Al Al O O Al Al O O O O Al Al O O Al Al O O O O Al Al O O Al Al O O O O Al Al O O Al Al O O Ru Hf Ru Hf Ru Hf Ru Hf Ru Hf Ru Hf Ru Hf Ru Hf Ru Hf Ru Hf Ru Hf Ru Hf Ru Hf Ru Hf Ru Hf Ru Hf Ru Hf Ru Hf Ru Hf Ru Hf Ru Hf Ru Hf Ru Hf Ru Hf Ru Hf Ru Hf Ru Hf Ru Hf Ru Hf Ru Hf Ru Hf Ru Hf", "substrate_atoms": 200, "positions_from_the_learned_potential_A": [[-7.26, 6.75, 6.72], [-7.26, 9.92, 6.75], [-8.71, 11.14, 6.98], [-7.26, 8.33, 7.56], [-8.71, 8.31, 8.58], [-8.71, 11.17, 8.8], [-10.16, 5.52, 9.77], [-8.71, 8.41, 10.46], [-7.26, 9.57, 10.55], [-7.26, 7.06, 10.66], [-8.71, 8.25, 12.41], [-5.81, 5.72, 12.53], [-7.26, 6.89, 12.58], [-8.71, 9.77, 13.34], [-7.26, 9.72, 14.33], [-7.26, 7.02, 14.43], [-8.71, 6.97, 15.42], [-7.26, 9.84, 16.18], [-8.71, 11.02, 16.23], [-5.81, 8.49, 16.35], [-7.26, 9.67, 18.11], [-7.26, 7.14, 18.24], [-8.71, 8.32, 18.28], [-10.16, 5.59, 19.05], [-8.71, 11.15, 20.03], [-8.71, 8.44, 20.14], [-7.26, 8.39, 21.12], [-8.71, 5.66, 21.89], [-7.26, 6.84, 21.93], [-7.26, 9.92, 22.06], [-8.72, 11.09, 23.84], [-5.81, 8.57, 23.94], [-7.26, 9.75, 23.95], [-8.71, 7.0, 24.76], [-7.24, 6.95, 25.72], [-7.26, 9.88, 25.84], [-8.7, 4.23, 26.78], [-7.23, 7.01, 27.6], [-5.85, 8.33, 27.69], [-5.76, 5.68, 27.72], [-4.35, 6.75, 6.72], [-7.26, 4.31, 6.75], [-8.71, 5.53, 6.98], [-4.35, 8.33, 7.56], [-5.81, 8.31, 8.58], [-8.71, 5.56, 8.8], [-7.26, 5.52, 9.77], [-5.8, 8.41, 10.46], [-7.26, 3.97, 10.55], [-4.35, 7.06, 10.66], [-5.81, 8.25, 12.41], [-2.9, 5.72, 12.53], [-4.35, 6.89, 12.58], [-5.81, 9.77, 13.34], [-7.26, 4.11, 14.33], [-4.35, 7.02, 14.43], [-5.81, 6.97, 15.42], [-7.26, 4.23, 16.18], [-8.71, 5.41, 16.23], [-5.81, 2.88, 16.35], [-7.26, 4.06, 18.11], [-4.35, 7.14, 18.24], [-5.81, 8.32, 18.28], [-7.26, 5.59, 19.05], [-8.71, 5.54, 20.03], [-5.81, 8.44, 20.14], [-4.35, 8.39, 21.12], [-5.81, 5.66, 21.89], [-4.35, 6.84, 21.93], [-7.26, 4.31, 22.06], [-8.71, 5.48, 23.83], [-5.8, 2.95, 23.95], [-7.26, 4.13, 23.94], [-5.8, 7.01, 24.71], [-4.37, 7.0, 25.72], [-7.26, 4.23, 25.82], [-5.81, 4.19, 26.78], [-4.38, 7.0, 27.61], [-2.97, 8.31, 27.75], [-2.91, 5.78, 27.66], [-1.45, 6.75, 6.72], [-4.35, 4.31, 6.75], [-5.81, 5.53, 6.98], [-4.35, 2.72, 7.56], [-2.9, 8.31, 8.58], [-5.8, 5.56, 8.8], [-4.35, 5.52, 9.77], [-2.9, 8.41, 10.46], [-4.35, 3.97, 10.55], [-1.45, 7.06, 10.66], [-2.9, 8.25, 12.41], [-0.0, 5.72, 12.53], [-1.45, 6.89, 12.58], [-5.81, 4.16, 13.34], [-4.35, 4.11, 14.33], [-1.45, 7.02, 14.43], [-2.9, 6.97, 15.42], [-4.35, 4.23, 16.18], [-5.81, 5.41, 16.23], [-2.9, 2.88, 16.35], [-4.35, 4.06, 18.11], [-1.45, 7.14, 18.24], [-2.9, 8.32, 18.28], [-4.35, 5.59, 19.05], [-5.81, 5.54, 20.03], [-5.81, 2.83, 20.14], [-4.35, 2.78, 21.12], [-2.9, 5.66, 21.89], [-1.45, 6.84, 21.93], [-4.35, 4.31, 22.06], [-5.8, 5.47, 23.82], [-2.88, 2.95, 23.97], [-4.35, 4.12, 23.95], [-2.89, 7.01, 24.75], [-1.44, 7.02, 25.76], [-4.35, 4.21, 25.83], [-2.89, 4.26, 26.78], [-1.5, 7.07, 27.64], [-2.83, 2.78, 27.77], [-0.05, 5.76, 27.82], [-10.16, 6.75, 6.72], [1.45, 4.31, 6.75], [0.0, 5.53, 6.98], [-10.16, 8.33, 7.56], [0.0, 2.7, 8.58], [0.0, 5.56, 8.8], [1.45, 5.52, 9.77], [0.0, 2.8, 10.46], [1.45, 3.97, 10.55], [-10.16, 7.06, 10.66], [0.0, 2.64, 12.41], [-8.71, 5.72, 12.53], [-10.16, 6.89, 12.58], [0.0, 4.16, 13.34], [1.45, 4.11, 14.33], [-10.16, 7.02, 14.43], [-0.0, 1.36, 15.42], [1.45, 4.23, 16.18], [-0.0, 5.41, 16.23], [-8.71, 8.49, 16.35], [1.45, 4.06, 18.11], [-10.16, 7.14, 18.24], [-0.0, 2.71, 18.28], [1.45, 5.59, 19.05], [-0.0, 5.54, 20.03], [-0.0, 2.83, 20.14], [-10.16, 8.39, 21.12], [0.0, 0.05, 21.89], [-10.16, 6.84, 21.93], [1.45, 4.31, 22.06], [0.0, 5.49, 23.84], [-8.72, 8.57, 24.0], [1.44, 4.13, 23.97], [-0.01, 1.4, 24.77], [-10.17, 6.94, 25.76], [1.4, 4.24, 25.87], [-8.72, 9.76, 26.78], [-10.1, 6.95, 27.64], [-8.69, 8.22, 27.6], [-8.63, 5.7, 27.77], [-1.45, 1.14, 6.72], [-1.45, 4.31, 6.75], [-2.9, 5.53, 6.98], [-1.45, 2.72, 7.56], [-2.9, 2.7, 8.58], [-2.9, 5.56, 8.8], [-1.45, 5.52, 9.77], [-2.9, 2.8, 10.46], [-1.45, 3.97, 10.55], [-1.45, 1.45, 10.66], [-2.9, 2.64, 12.41], [-0.0, 0.11, 12.53], [-1.45, 1.28, 12.58], [-2.9, 4.16, 13.34], [-1.45, 4.11, 14.33], [-1.45, 1.41, 14.43], [0.0, 6.97, 15.42], [-1.45, 4.23, 16.18], [-2.9, 5.41, 16.23], [-0.0, 2.88, 16.35], [-1.45, 4.06, 18.11], [-1.45, 1.53, 18.24], [-2.9, 2.71, 18.28], [-1.45, 5.59, 19.05], [-2.9, 5.54, 20.03], [-2.9, 2.83, 20.14], [-1.45, 2.78, 21.12], [-0.0, 5.66, 21.89], [-1.45, 1.23, 21.93], [-1.45, 4.31, 22.06], [-2.89, 5.48, 23.85], [-0.0, 2.94, 23.96], [-1.44, 4.13, 23.96], [-2.89, 1.4, 24.77], [-1.45, 1.37, 25.81], [-1.41, 4.24, 25.87], [-0.0, 4.21, 26.91], [-1.45, 1.4, 27.71], [0.06, 2.64, 27.8], [2.83, 5.62, 27.8], [-7.25, 4.2, 41.28], [-6.52, 9.11, 39.95], [-7.25, 4.2, 38.23], [-6.53, 9.11, 36.69], [-7.25, 4.2, 35.0], [-6.51, 9.09, 33.41], [-7.25, 4.2, 31.63], [-6.33, 8.59, 30.02], [-4.35, 2.8, 41.28], [-3.62, 7.71, 39.95], [-4.35, 2.8, 38.23], [-3.62, 7.71, 36.69], [-4.34, 2.8, 35.03], [-3.59, 7.72, 33.41], [-4.31, 2.8, 31.85], [-3.15, 7.78, 30.09], [-1.44, 1.39, 41.28], [-0.72, 6.3, 39.95], [-1.44, 1.39, 38.23], [-0.72, 6.31, 36.69], [-1.44, 1.39, 35.01], [-0.7, 6.28, 33.43], [-1.45, 1.39, 31.65], [-0.58, 5.94, 30.11], [-10.15, 5.6, 41.28], [2.19, 4.9, 39.95], [-10.15, 5.6, 38.23], [2.18, 4.9, 36.69], [-10.16, 5.6, 35.03], [2.21, 4.9, 33.41], [-10.19, 5.6, 31.84], [-9.0, 10.64, 30.06], [-5.8, 7.0, 41.28], [-7.97, 6.3, 39.95], [-5.8, 7.0, 38.23], [-7.98, 6.31, 36.69], [-5.8, 7.0, 35.03], [-8.0, 6.29, 33.41], [-5.8, 7.0, 31.87], [-8.45, 6.23, 30.09], [-2.9, 5.6, 41.28], [-5.07, 4.9, 39.95], [-2.9, 5.6, 38.23], [-5.07, 4.9, 36.69], [-2.9, 5.6, 35.01], [-5.09, 4.92, 33.41], [-2.9, 5.6, 31.72], [-5.26, 5.42, 30.01], [0.01, 4.2, 41.28], [-2.17, 3.5, 39.95], [0.01, 4.2, 38.23], [-2.17, 3.5, 36.69], [0.01, 4.2, 35.03], [-2.19, 3.49, 33.41], [0.01, 4.2, 31.84], [-2.62, 3.37, 30.06], [-8.7, 8.41, 41.28], [0.73, 2.1, 39.95], [-8.7, 8.41, 38.23], [0.73, 2.1, 36.69], [-8.7, 8.41, 35.01], [0.72, 2.12, 33.43], [-8.7, 8.41, 31.71], [0.58, 2.45, 30.12]], "relaxed_positions_A": [[-7.26, 6.75, 6.72], [-7.26, 9.92, 6.75], [-8.71, 11.14, 6.98], [-7.26, 8.33, 7.56], [-8.71, 8.31, 8.58], [-8.71, 11.17, 8.8], [-10.16, 5.52, 9.77], [-8.71, 8.41, 10.46], [-7.26, 9.57, 10.55], [-7.26, 7.06, 10.66], [-8.71, 8.25, 12.41], [-5.81, 5.72, 12.53], [-7.26, 6.89, 12.58], [-8.71, 9.77, 13.34], [-7.26, 9.72, 14.33], [-7.26, 7.02, 14.43], [-8.71, 6.97, 15.42], [-7.26, 9.84, 16.18], [-8.71, 11.02, 16.23], [-5.81, 8.49, 16.35], [-7.26, 9.67, 18.11], [-7.26, 7.14, 18.24], [-8.71, 8.32, 18.28], [-10.16, 5.59, 19.05], [-8.71, 11.15, 20.03], [-8.71, 8.44, 20.14], [-7.26, 8.39, 21.12], [-8.71, 5.66, 21.89], [-7.26, 6.84, 21.93], [-7.26, 9.92, 22.06], [-8.72, 11.1, 23.82], [-5.82, 8.56, 23.92], [-7.26, 9.74, 23.97], [-8.72, 7.01, 24.8], [-7.24, 6.95, 25.74], [-7.26, 9.89, 25.82], [-8.7, 4.23, 26.77], [-7.21, 7.01, 27.62], [-5.85, 8.33, 27.66], [-5.76, 5.67, 27.69], [-4.35, 6.75, 6.72], [-7.26, 4.31, 6.75], [-8.71, 5.53, 6.98], [-4.35, 8.33, 7.56], [-5.81, 8.31, 8.58], [-8.71, 5.56, 8.8], [-7.26, 5.52, 9.77], [-5.8, 8.41, 10.46], [-7.26, 3.97, 10.55], [-4.35, 7.06, 10.66], [-5.81, 8.25, 12.41], [-2.9, 5.72, 12.53], [-4.35, 6.89, 12.58], [-5.81, 9.77, 13.34], [-7.26, 4.11, 14.33], [-4.35, 7.02, 14.43], [-5.81, 6.97, 15.42], [-7.26, 4.23, 16.18], [-8.71, 5.41, 16.23], [-5.81, 2.88, 16.35], [-7.26, 4.06, 18.11], [-4.35, 7.14, 18.24], [-5.81, 8.32, 18.28], [-7.26, 5.59, 19.05], [-8.71, 5.54, 20.03], [-5.81, 8.44, 20.14], [-4.35, 8.39, 21.12], [-5.81, 5.66, 21.89], [-4.35, 6.84, 21.93], [-7.26, 4.31, 22.06], [-8.72, 5.5, 23.82], [-5.8, 2.93, 23.92], [-7.26, 4.12, 23.96], [-5.81, 7.01, 24.73], [-4.37, 7.0, 25.73], [-7.26, 4.22, 25.8], [-5.81, 4.18, 26.77], [-4.39, 7.0, 27.62], [-2.96, 8.31, 27.73], [-2.92, 5.76, 27.61], [-1.45, 6.75, 6.72], [-4.35, 4.31, 6.75], [-5.81, 5.53, 6.98], [-4.35, 2.72, 7.56], [-2.9, 8.31, 8.58], [-5.8, 5.56, 8.8], [-4.35, 5.52, 9.77], [-2.9, 8.41, 10.46], [-4.35, 3.97, 10.55], [-1.45, 7.06, 10.66], [-2.9, 8.25, 12.41], [0.0, 5.72, 12.53], [-1.45, 6.89, 12.58], [-5.81, 4.16, 13.34], [-4.35, 4.11, 14.33], [-1.45, 7.02, 14.43], [-2.9, 6.97, 15.42], [-4.35, 4.23, 16.18], [-5.81, 5.41, 16.23], [-2.9, 2.88, 16.35], [-4.35, 4.06, 18.11], [-1.45, 7.14, 18.24], [-2.9, 8.32, 18.28], [-4.35, 5.59, 19.05], [-5.81, 5.54, 20.03], [-5.81, 2.83, 20.14], [-4.35, 2.78, 21.12], [-2.9, 5.66, 21.89], [-1.45, 6.84, 21.93], [-4.35, 4.31, 22.06], [-5.8, 5.47, 23.8], [-2.88, 2.94, 23.94], [-4.35, 4.11, 23.97], [-2.89, 7.01, 24.79], [-1.43, 7.02, 25.79], [-4.35, 4.18, 25.81], [-2.88, 4.24, 26.78], [-1.52, 7.05, 27.69], [-2.78, 2.77, 27.79], [-0.01, 5.76, 27.84], [-10.16, 6.75, 6.72], [1.45, 4.31, 6.75], [0.0, 5.53, 6.98], [-10.16, 8.33, 7.56], [0.0, 2.7, 8.58], [0.0, 5.56, 8.8], [1.45, 5.52, 9.77], [0.0, 2.8, 10.46], [1.45, 3.97, 10.55], [-10.16, 7.06, 10.66], [0.0, 2.64, 12.41], [-8.71, 5.72, 12.53], [-10.16, 6.89, 12.58], [0.0, 4.16, 13.34], [1.45, 4.11, 14.33], [-10.16, 7.02, 14.43], [0.0, 1.36, 15.42], [1.45, 4.23, 16.18], [0.0, 5.41, 16.23], [-8.71, 8.49, 16.35], [1.45, 4.06, 18.11], [-10.16, 7.14, 18.24], [0.0, 2.71, 18.28], [1.45, 5.59, 19.05], [0.0, 5.54, 20.03], [0.0, 2.83, 20.14], [-10.16, 8.39, 21.12], [0.0, 0.05, 21.89], [-10.16, 6.84, 21.93], [1.45, 4.31, 22.06], [-0.0, 5.49, 23.82], [-8.72, 8.56, 23.98], [1.44, 4.13, 23.99], [-0.0, 1.4, 24.78], [-10.18, 6.95, 25.79], [1.4, 4.24, 25.85], [-8.73, 9.78, 26.77], [-10.08, 6.96, 27.69], [-8.68, 8.25, 27.57], [-8.65, 5.69, 27.75], [-1.45, 1.14, 6.72], [-1.45, 4.31, 6.75], [-2.9, 5.53, 6.98], [-1.45, 2.72, 7.56], [-2.9, 2.7, 8.58], [-2.9, 5.56, 8.8], [-1.45, 5.52, 9.77], [-2.9, 2.8, 10.46], [-1.45, 3.97, 10.55], [-1.45, 1.45, 10.66], [-2.9, 2.64, 12.41], [0.0, 0.11, 12.53], [-1.45, 1.28, 12.58], [-2.9, 4.16, 13.34], [-1.45, 4.11, 14.33], [-1.45, 1.41, 14.43], [0.0, 6.97, 15.42], [-1.45, 4.23, 16.18], [-2.9, 5.41, 16.23], [0.0, 2.88, 16.35], [-1.45, 4.06, 18.11], [-1.45, 1.53, 18.24], [-2.9, 2.71, 18.28], [-1.45, 5.59, 19.05], [-2.9, 5.54, 20.03], [-2.9, 2.83, 20.14], [-1.45, 2.78, 21.12], [0.0, 5.66, 21.89], [-1.45, 1.23, 21.93], [-1.45, 4.31, 22.06], [-2.89, 5.48, 23.83], [0.0, 2.93, 23.93], [-1.44, 4.12, 23.99], [-2.9, 1.4, 24.78], [-1.45, 1.38, 25.78], [-1.4, 4.22, 25.85], [-0.0, 4.21, 26.92], [-1.45, 1.39, 27.63], [0.01, 2.64, 27.81], [2.78, 5.62, 27.82], [-7.26, 4.2, 41.22], [-6.53, 9.11, 39.9], [-7.26, 4.2, 38.18], [-6.53, 9.11, 36.63], [-7.26, 4.2, 34.97], [-6.53, 9.09, 33.38], [-7.26, 4.2, 31.65], [-6.34, 8.55, 29.99], [-4.36, 2.8, 41.22], [-3.63, 7.71, 39.9], [-4.36, 2.8, 38.18], [-3.63, 7.71, 36.63], [-4.35, 2.8, 34.98], [-3.61, 7.73, 33.37], [-4.32, 2.86, 31.81], [-3.18, 7.82, 30.07], [-1.45, 1.4, 41.22], [-0.73, 6.31, 39.9], [-1.45, 1.4, 38.18], [-0.73, 6.31, 36.63], [-1.45, 1.4, 34.95], [-0.73, 6.29, 33.39], [-1.46, 1.4, 31.55], [-0.66, 5.98, 30.14], [-10.16, 5.6, 41.22], [2.18, 4.9, 39.9], [-10.16, 5.6, 38.18], [2.17, 4.91, 36.63], [-10.17, 5.61, 34.98], [2.19, 4.91, 33.38], [-10.2, 5.55, 31.8], [-9.03, 10.61, 30.07], [-5.81, 7.0, 41.22], [-7.98, 6.31, 39.9], [-5.81, 7.01, 38.18], [-7.99, 6.31, 36.63], [-5.81, 7.01, 35.0], [-8.01, 6.29, 33.37], [-5.81, 7.01, 31.88], [-8.43, 6.2, 30.07], [-2.9, 5.6, 41.22], [-5.08, 4.9, 39.9], [-2.9, 5.6, 38.18], [-5.08, 4.91, 36.63], [-2.9, 5.6, 34.97], [-5.09, 4.93, 33.38], [-2.9, 5.62, 31.67], [-5.27, 5.47, 29.99], [-0.0, 4.2, 41.22], [-2.18, 3.5, 39.9], [-0.0, 4.2, 38.18], [-2.18, 3.5, 36.63], [-0.0, 4.2, 34.98], [-2.2, 3.5, 33.38], [0.0, 4.2, 31.81], [-2.61, 3.4, 30.06], [-8.71, 8.41, 41.22], [0.73, 2.1, 39.9], [-8.71, 8.41, 38.18], [0.72, 2.1, 36.63], [-8.71, 8.41, 34.97], [0.73, 2.11, 33.39], [-8.72, 8.4, 31.67], [0.65, 2.42, 30.14]], "largest_force_eV_per_A": 0.052}, "notes_on_the_results": {"known_limit": "Against measurements of liquid metals on crystals with a gap, this method's works of separation did worse than predicting no change. They are those of ideal, clean faces, and can be many times the measured ones, above all on diamond, SiC and nitrides. Our DFT code often warns that a k-mesh, which is shifted off Γ, lacks the crystal's symmetry. For 107 bulk crystals with that warning, the HSE06 gaps were within 0.1 eV of VASP's. Its effect on the slabs is untested. "}, "run_times": ["structure search with the learned potential PET-MAD and D3 (264 atoms): 692 s on 16 vCPUs (AMD EPYC).", "r²SCAN+rVV10 potentials and edges of a bulk crystal in our DFT code (10 atoms): 5 s on 16 vCPUs (Intel Xeon).", "HSE06 band edges of a bulk crystal in our DFT code (10 atoms): 27 s on 16 vCPUs (Intel Xeon).", "r²SCAN+rVV10 relaxation of a slab in our DFT code, 5 runs (64 to 264 atoms): 264 to 2,809 s each on 16 vCPUs (AMD EPYC, Intel Xeon).", "r²SCAN+rVV10 single point of a slab in our DFT code, 2 runs (264 atoms): 532 to 767 s each on 60 vCPUs (AMD EPYC).", "r²SCAN+rVV10 single point of a slab in our DFT code, 3 runs (64 to 200 atoms): 151 to 204 s each on 16 vCPUs (AMD EPYC)."]}